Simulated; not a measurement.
{"series": "Ordered monolayers: R = ethyl; bare Al(111); 3.63 molecules per nm²", "what_changes": "the head", "about": "These values are gathered from the members' own records, and the series may have further members that aren't given here. A pair of members is compared in the methods that have both. The methods disagree on it if two put it in opposite orders, each by more than any stated margin, and it's otherwise too close to tell if one is within that margin. Signs are counted likewise. A percentage is null where the mean size is within the margin. Agreement between methods doesn't show that they're right.", "quantities": [{"quantity": "the energy of the equation, per molecule, in eV", "methods_and_checks": ["Plane-wave PAW DFT in VASP 6.6.1, at 0 K with no vibrations. rev-vdW-DF2 relaxed the structures, and r²SCAN+rVV10, optB88-vdW and BEEF-vdW are single points on those. This slab is thin: in single points with six more planes, three layers bound 0.05 to 0.14 eV (3 to 4%) more weakly, and their changes of work function were up to 0.1 eV (8%) more negative. These calculations missed our marks against measured monolayers, as their changes of work function are off by 69 to 87%, mostly too negative, and their energies are unchecked. A second, harder search of 55 random layers found a packing over 0.1 eV lower for 3 of them, by up to 0.3 eV (16%). It moved their changes of work function, which depend strongly on the packing, by about 0.14 eV (12%) on average, and by up to 1.6 eV."], "members": [{"member": "R–COOH → RCOO* + ½ H₂", "rev-vdW-DF2": -1.89, "r²SCAN+rVV10": -1.9, "optB88-vdW": -2.07, "BEEF-vdW": -1.76}, {"member": "R–PO(OH)₂ → RPO₃H* + ½ H₂", "rev-vdW-DF2": -2.65, "r²SCAN+rVV10": -2.66, "optB88-vdW": -2.88, "BEEF-vdW": -2.36}, {"member": "R–SH → RS* + ½ H₂", "rev-vdW-DF2": -1.3, "r²SCAN+rVV10": -1.28, "optB88-vdW": -1.38, "BEEF-vdW": -1.12}], "agreement": {"margin": 0.1, "all methods": {"on_each_member's_sign": {"agree": 3, "disagree": 0}, "on_each_pair's_order": {"agree": 3, "disagree": 0}}, "r²SCAN+rVV10 against rev-vdW-DF2": {"on_each_member's_sign": {"agree": 3, "disagree": 0}, "on_each_pair's_order": {"agree": 3, "disagree": 0}, "mean_difference": 0.0, "mean_absolute_difference_as_percent_of_the_mean_size": 0.7, "mean_absolute_difference_in_changes_between_members_as_percent_of_their_mean_size": 2.2}, "optB88-vdW against rev-vdW-DF2": {"on_each_member's_sign": {"agree": 3, "disagree": 0}, "on_each_pair's_order": {"agree": 3, "disagree": 0}, "mean_difference": -0.163, "mean_absolute_difference_as_percent_of_the_mean_size": 8.4, "mean_absolute_difference_in_changes_between_members_as_percent_of_their_mean_size": 11.1}, "BEEF-vdW against rev-vdW-DF2": {"on_each_member's_sign": {"agree": 3, "disagree": 0}, "on_each_pair's_order": {"agree": 3, "disagree": 0}, "mean_difference": 0.2, "mean_absolute_difference_as_percent_of_the_mean_size": 10.3, "mean_absolute_difference_in_changes_between_members_as_percent_of_their_mean_size": 11.9}}}, {"quantity": "the change of work function, in eV", "methods_and_checks": ["Plane-wave PAW DFT in VASP 6.6.1, at 0 K with no vibrations. rev-vdW-DF2 relaxed the structures, and r²SCAN+rVV10, optB88-vdW and BEEF-vdW are single points on those. This slab is thin: in single points with six more planes, three layers bound 0.05 to 0.14 eV (3 to 4%) more weakly, and their changes of work function were up to 0.1 eV (8%) more negative. These calculations missed our marks against measured monolayers, as their changes of work function are off by 69 to 87%, mostly too negative, and their energies are unchecked. A second, harder search of 55 random layers found a packing over 0.1 eV lower for 3 of them, by up to 0.3 eV (16%). It moved their changes of work function, which depend strongly on the packing, by about 0.14 eV (12%) on average, and by up to 1.6 eV."], "members": [{"member": "R–COOH → RCOO* + ½ H₂", "rev-vdW-DF2": -1.61, "r²SCAN+rVV10": -1.77, "optB88-vdW": -1.58, "BEEF-vdW": -1.51}, {"member": "R–PO(OH)₂ → RPO₃H* + ½ H₂", "rev-vdW-DF2": -1.66, "r²SCAN+rVV10": -1.77, "optB88-vdW": -1.63, "BEEF-vdW": -1.58}, {"member": "R–SH → RS* + ½ H₂", "rev-vdW-DF2": -0.86, "r²SCAN+rVV10": -0.95, "optB88-vdW": -0.82, "BEEF-vdW": -0.77}], "agreement": {"margin": 0.3, "all methods": {"on_each_member's_sign": {"agree": 3, "disagree": 0}, "on_each_pair's_order": {"agree": 2, "disagree": 0, "too_close_to_tell": 1}}, "r²SCAN+rVV10 against rev-vdW-DF2": {"on_each_member's_sign": {"agree": 3, "disagree": 0}, "on_each_pair's_order": {"agree": 2, "disagree": 0, "too_close_to_tell": 1}, "mean_difference": -0.12, "mean_absolute_difference_as_percent_of_the_mean_size": 8.7, "mean_absolute_difference_in_changes_between_members_as_percent_of_their_mean_size": 8.7}, "optB88-vdW against rev-vdW-DF2": {"on_each_member's_sign": {"agree": 3, "disagree": 0}, "on_each_pair's_order": {"agree": 2, "disagree": 0, "too_close_to_tell": 1}, "mean_difference": 0.0333, "mean_absolute_difference_as_percent_of_the_mean_size": 2.4, "mean_absolute_difference_in_changes_between_members_as_percent_of_their_mean_size": 1.3}, "BEEF-vdW against rev-vdW-DF2": {"on_each_member's_sign": {"agree": 3, "disagree": 0}, "on_each_pair's_order": {"agree": 2, "disagree": 0, "too_close_to_tell": 1}, "mean_difference": 0.09, "mean_absolute_difference_as_percent_of_the_mean_size": 6.5, "mean_absolute_difference_in_changes_between_members_as_percent_of_their_mean_size": 2.5}}}]}